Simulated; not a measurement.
{"material": "P2₁/c XeF₄(10-2) on Pnma LaYO₃(100)", "family": "junctions of semiconductors and insulators", "design": {"substrate": "LaYO3", "film": "XeF4", "fit": 1}, "method": "One abrupt interface between two stoichiometric slabs in vacuum, at 0 K, with the film strained to the substrate. Indices are on the axes of each space group's standard setting. Each crystal was relaxed beforehand in r²SCAN+rVV10 in VASP. The learned potential PET-MAD ranked its faces and endings, and with D3 chose the arrangement, and but for magnetic metals and some other magnets set the film's thinning and inner displacements and each slab's far face, which DFT holds as they are. r²SCAN+rVV10 in our DFT code (PAW, 480 eV, dipole correction) relaxed up to 6 Å on each side of the interface, and the same atoms of each slab alone, for up to three pairs of endings. The values are those of the pair with the highest work of separation less the cost of its two cuts, which is the potential's less what the bare slabs gain in DFT. Band edges are those of the unstrained bulk crystals in HSE06, plus any spin–orbit shift from r²SCAN in VASP, lined up by the atoms' potentials in each slab's middle, and followed to the interface along any field there.", "check_against_measurements": {"summary": "The valence offsets were compared with published measurements on 103 pairs, whatever face was measured, and the conduction offsets on 40, many of them derived from measured gaps. They were 0.91 and 0.93 eV off (root mean square). Half of the valence offsets were within 0.38 eV, but 19 missed by over 1 eV, and the worst by 3.9 eV. Sorted afterwards, those with a face that is said to be made neutral by a partly filled plane, or with a warning of a field, did no better than predicting no change, and those with a gap of over 6 eV were about 1.2 eV off. The work and the dipole are unchecked. About a fifth of the library was added after this comparison: most of its magnets, ordered alloys and semimetals, every crystal of over 24 atoms, and those with Pr, Nd or a noble gas.", "properties": {"valence offset": {"bar": "missed, with a mean error in a change of 0.92 eV, against a bar of 0.35 and 1.76 for predicting no change", "least_change_taken_as_resolved": "0.95 eV"}, "conduction offset": {"bar": "missed, with a mean error in a change of 0.70 eV, against a bar of 0.35 and 1.42 for predicting no change", "least_change_taken_as_resolved": "0.95 eV"}}}, "warnings": ["Nothing tests how far the two crystals would react in time, or whether this interface could be grown. Other faces, endings or oxygen contents can give very different values."], "caution": "Some of these results are doubtful; see the notes after them.", "substrate": {"formula": "LaYO3", "space_group": "Pnma", "lattice_lengths_A": [6.075, 8.487, 5.868], "face": "(100)", "cells_in_the_ending": 1, "outer_planes_before_relaxing": "O₂, LaO at 0.8 Å, Y₂ at 1.2 Å, LaO at 1.5 Å", "on_the_relaxed_bare_face": "each element's outermost atom lies at a depth of 0.0 Å for O, 0.6 Å for La and 0.8 Å for Y", "hse06_gap_eV": 6.36, "r2scan_rvv10_gap_without_spin_orbit_coupling_eV": 4.99, "spin_orbit_coupling_included": true, "bare_ionisation_energy_eV": 6.52, "bare_electron_affinity_eV": 0.17}, "film": {"formula": "XeF4", "space_group": "P2_1/c", "lattice_lengths_A": [4.811, 5.646, 6.76], "face": "(10-2)", "cells_in_the_ending": 1, "outer_planes_before_relaxing": "F₂, F₂ at 1.4 Å, Xe₂ at 1.9 Å, F₂ at 2.3 Å", "on_the_relaxed_bare_face": "each element's outermost atom lies at a depth of 0.0 Å for F and 1.8 Å for Xe", "note": "The lattice lengths are the unstrained crystal's, and the bare levels the strained film's.", "hse06_gap_eV": 4.65, "r2scan_rvv10_gap_without_spin_orbit_coupling_eV": 3.49, "spin_orbit_coupling_included": true, "bare_ionisation_energy_eV": 9.89, "bare_electron_affinity_eV": 5.24}, "fit": "1 cell of XeF₄(10-2) on 1 of LaYO₃(100), with [010] along [001], in 49.8 Å² and 120 atoms; the film is strained by +3.9% and +3.7% in the plane and −2.4% along its normal", "values": {"valence_offset_eV": -1.74, "conduction_offset_eV": -3.45, "work_of_separation_J_per_m2": 1.88, "shortest_distance_across_A": 1.94, "interface_dipole_eV": 1.62, "alignment": "staggered (type II), with the lower conduction edge in XeF₄ and the higher valence edge in LaYO₃"}, "standard_errors": {}, "definitions": {"valence_offset_eV": "The film's valence edge less the substrate's.", "conduction_offset_eV": "The film's conduction edge less the substrate's.", "work_of_separation_J_per_m2": "The energy to part the interface into two relaxed slabs, with the film still strained.", "shortest_distance_across_A": "The shortest distance between an atom of the substrate and one of the film.", "interface_dipole_eV": "How far joining raises the film's levels against the substrate's, from where a common vacuum level puts them."}, "search": ["the learned potential PET-MAD, with D3's dispersion, relaxed 32 placings, and has a work of separation of 2.56 J/m² for this one", "LaYO₃ ends, before relaxing and in one cell of its face, in O₂, LaO at 0.8 Å, Y₂ at 1.2 Å, LaO at 1.5 Å", "XeF₄ ends, before relaxing and in one cell of its face, in F₂, F₂ at 1.4 Å, Xe₂ at 1.9 Å, F₂ at 2.3 Å"], "other_endings": [], "bonding": "shortest distance across 1.94 Å (Xe–O, the film's atom first); contacts within 1.17 times their covalent radii and 0.7 Å of both atoms' shortest: Xe–O 2.0 per nm² at 1.94 Å, F–Y 8.0 per nm² at 2.18–2.45 Å, F–La 10.0 per nm² at 2.39–2.71 Å", "structure": {"cell_A": [[5.868, 0.0, 0.0], [0.0, 8.487, 0.0], [0.0, 0.0, 51.2]], "symbols": "O O O La Y Y La O O O O O O La Y Y La O O O O O O La Y Y La O O O O O O La Y Y La O O O O O O La Y Y La O O O O O O La Y Y La O O O F F F F Xe Xe F F F F F F F F Xe Xe F F F F F F F F Xe Xe F F F F F F F F Xe Xe F F F F F F F F Xe Xe F F F F F F F F Xe Xe F F F F", "substrate_atoms": 60, "positions_from_the_learned_potential_A": [[5.12, 4.11, 6.69], [5.12, 0.13, 6.69], [2.28, 2.12, 7.16], [5.82, 6.36, 7.34], [3.1, 0.1, 7.55], [3.1, 4.14, 7.55], [0.06, 2.12, 7.64], [3.57, 6.36, 7.76], [1.27, 4.88, 8.72], [1.27, 7.86, 8.71], [4.01, 3.69, 9.42], [4.01, 0.55, 9.42], [0.77, 2.12, 10.1], [2.8, 6.37, 10.19], [0.03, 0.01, 10.51], [0.03, 4.23, 10.51], [3.02, 2.12, 10.87], [5.15, 6.37, 10.81], [1.81, 4.83, 11.71], [1.81, 7.9, 11.71], [4.74, 3.66, 12.39], [4.74, 0.59, 12.39], [2.17, 2.12, 13.21], [0.09, 6.37, 13.27], [2.93, 0.0, 13.57], [2.93, 4.24, 13.57], [5.77, 2.12, 13.87], [3.7, 6.37, 13.93], [1.13, 4.83, 14.75], [1.13, 7.9, 14.75], [4.06, 3.66, 15.43], [4.06, 0.59, 15.43], [0.76, 2.12, 16.24], [2.84, 6.37, 16.3], [0.0, 0.0, 16.61], [0.0, 4.24, 16.61], [3.03, 2.12, 16.91], [5.1, 6.37, 16.97], [1.81, 4.83, 17.78], [1.81, 7.9, 17.78], [4.74, 3.66, 18.47], [4.74, 0.59, 18.47], [2.28, 2.12, 19.1], [0.01, 6.36, 19.64], [2.96, 0.04, 19.75], [2.94, 4.2, 19.77], [0.01, 2.09, 19.88], [3.53, 6.37, 20.19], [0.9, 4.45, 20.54], [0.92, 8.28, 20.48], [4.02, 3.77, 21.71], [4.28, 0.8, 21.42], [1.21, 2.17, 22.01], [3.48, 6.33, 22.9], [0.27, 0.07, 22.59], [0.14, 4.09, 22.6], [3.14, 1.92, 23.23], [5.66, 6.35, 22.14], [1.99, 4.5, 23.96], [2.26, 8.24, 23.32], [1.78, 5.28, 44.51], [4.67, 0.98, 44.47], [5.66, 3.26, 43.11], [0.86, 7.53, 43.09], [1.84, 5.87, 42.64], [4.66, 1.62, 42.62], [3.66, 8.48, 42.09], [2.8, 4.2, 42.17], [1.59, 1.78, 41.27], [4.88, 5.99, 41.28], [1.92, 6.46, 40.76], [4.59, 2.26, 40.75], [5.7, 8.28, 39.87], [0.8, 4.05, 39.83], [1.76, 2.38, 39.38], [4.73, 6.62, 39.4], [3.77, 4.96, 38.94], [2.7, 0.69, 38.96], [1.62, 6.6, 37.98], [4.83, 2.36, 38.01], [1.91, 3.0, 37.5], [4.57, 7.28, 37.54], [5.59, 4.74, 36.56], [0.91, 0.5, 36.57], [1.76, 7.26, 36.13], [4.71, 3.01, 36.15], [3.84, 1.3, 35.7], [2.63, 5.53, 35.67], [1.62, 2.99, 34.74], [4.83, 7.24, 34.77], [1.91, 7.88, 34.26], [4.57, 3.67, 34.3], [5.59, 1.13, 33.32], [0.91, 5.38, 33.33], [1.76, 3.66, 32.88], [4.71, 7.89, 32.91], [3.84, 6.18, 32.45], [2.63, 1.92, 32.42], [1.62, 7.87, 31.5], [4.83, 3.64, 31.52], [1.91, 4.27, 31.01], [4.57, 0.07, 31.05], [5.62, 5.98, 30.18], [0.65, 1.77, 30.32], [1.74, 0.24, 29.72], [4.74, 4.29, 29.65], [3.88, 2.55, 29.2], [2.85, 7.26, 29.04], [1.55, 4.58, 27.94], [5.67, 7.56, 27.69], [1.79, 1.14, 27.96], [4.57, 4.79, 27.74], [3.7, 2.1, 25.86], [2.45, 6.56, 25.72], [1.78, 4.65, 25.89], [4.73, 0.57, 26.76], [4.74, 7.88, 24.16], [1.18, 2.75, 25.8], [4.73, 4.79, 24.32], [5.42, 2.02, 23.83]], "relaxed_positions_A": [[5.12, 4.11, 6.69], [5.12, 0.13, 6.69], [2.28, 2.12, 7.16], [5.82, 6.36, 7.34], [3.1, 0.1, 7.55], [3.1, 4.14, 7.55], [0.06, 2.12, 7.64], [3.57, 6.36, 7.76], [1.27, 4.88, 8.72], [1.27, 7.86, 8.71], [4.01, 3.69, 9.42], [4.01, 0.55, 9.42], [0.77, 2.12, 10.1], [2.8, 6.37, 10.19], [0.03, 0.01, 10.51], [0.03, 4.23, 10.51], [3.02, 2.12, 10.87], [5.15, 6.37, 10.81], [1.81, 4.83, 11.71], [1.81, 7.9, 11.71], [4.74, 3.66, 12.39], [4.74, 0.59, 12.39], [2.17, 2.12, 13.21], [0.09, 6.37, 13.27], [2.93, 0.0, 13.57], [2.93, 4.24, 13.57], [5.77, 2.12, 13.87], [3.7, 6.37, 13.93], [1.13, 4.83, 14.75], [1.13, 7.9, 14.75], [4.06, 3.66, 15.43], [4.06, 0.59, 15.43], [0.76, 2.12, 16.24], [2.84, 6.37, 16.3], [0.0, 0.0, 16.61], [0.0, 4.24, 16.61], [3.03, 2.12, 16.91], [5.1, 6.37, 16.97], [1.81, 4.83, 17.78], [1.81, 7.9, 17.78], [4.74, 3.66, 18.47], [4.74, 0.59, 18.47], [2.32, 2.13, 19.17], [0.07, 6.34, 19.46], [2.99, 0.02, 19.77], [2.98, 4.22, 19.77], [0.04, 2.1, 19.82], [3.57, 6.38, 20.18], [0.94, 4.48, 20.58], [0.9, 8.25, 20.39], [4.02, 3.78, 21.74], [4.35, 0.89, 21.37], [1.25, 2.16, 21.93], [3.48, 6.25, 22.9], [0.28, 0.05, 22.52], [0.18, 4.07, 22.64], [3.22, 1.93, 23.21], [5.76, 6.31, 22.18], [1.98, 4.28, 24.08], [2.32, 8.23, 23.02], [1.79, 5.38, 44.44], [4.69, 1.07, 44.4], [5.67, 3.36, 43.04], [0.88, 7.63, 43.02], [1.85, 5.97, 42.57], [4.68, 1.72, 42.55], [3.68, 8.58, 42.03], [2.82, 4.3, 42.1], [1.61, 1.88, 41.2], [4.9, 6.08, 41.21], [1.94, 6.56, 40.69], [4.61, 2.36, 40.68], [5.72, 8.37, 39.81], [0.82, 4.14, 39.76], [1.78, 2.47, 39.31], [4.75, 6.72, 39.33], [3.79, 5.05, 38.87], [2.72, 0.79, 38.89], [1.64, 6.7, 37.92], [4.85, 2.46, 37.94], [1.93, 3.1, 37.43], [4.59, 7.38, 37.47], [5.61, 4.83, 36.5], [0.93, 0.59, 36.51], [1.78, 7.36, 36.06], [4.73, 3.1, 36.08], [3.86, 1.39, 35.63], [2.65, 5.62, 35.6], [1.64, 3.09, 34.67], [4.85, 7.34, 34.7], [1.93, 7.98, 34.19], [4.59, 3.77, 34.23], [5.61, 1.23, 33.25], [0.93, 5.47, 33.26], [1.78, 3.75, 32.82], [4.73, 7.98, 32.84], [3.86, 6.27, 32.39], [2.65, 2.02, 32.36], [1.64, 7.97, 31.43], [4.85, 3.73, 31.46], [1.93, 4.37, 30.94], [4.59, 0.16, 30.99], [5.63, 6.09, 30.11], [0.73, 1.91, 30.24], [1.75, 0.33, 29.67], [4.76, 4.41, 29.6], [3.88, 2.72, 29.12], [2.8, 7.31, 29.0], [1.6, 4.8, 28.0], [5.79, 7.59, 27.63], [1.83, 1.14, 27.89], [4.61, 4.95, 27.72], [3.49, 1.86, 25.78], [2.7, 6.46, 25.48], [1.82, 4.67, 25.98], [4.68, 0.49, 26.76], [4.7, 7.96, 24.04], [0.89, 2.98, 26.17], [4.78, 4.78, 24.31], [5.53, 2.04, 23.81]], "largest_force_eV_per_A": 0.089}, "notes_on_the_results": {"warnings": ["The slab of LaYO₃ carries a field, by which its levels are put 0.32 eV higher at the interface than in its middle. The values are less sure for that.", "The joined cell has next to no gap in r²SCAN, so the offsets depend on how the states there are filled.", "The joined cell has rearranged, moving an atom of F in XeF₄ by 3.0 Å, and another search could end elsewhere.", "The crystals have begun to react or mix, and the values include that. These atoms have lost at least half of their shortest bonds to their own crystal, and are bonded to the other: 2 F of XeF₄ (from Xe to Y) and 1 F of XeF₄ (from Xe to La)."]}, "run_times": ["structure search with the learned potential PET-MAD and D3 (120 atoms): 445 s on 16 vCPUs (Intel Xeon).", "r²SCAN+rVV10 potentials and edges of a bulk crystal in our DFT code, 2 runs (10 to 20 atoms): 8 to 11 s each on 16 vCPUs (AMD EPYC).", "HSE06 band edges of a bulk crystal in our DFT code (20 atoms): 29 s on 60 vCPUs (AMD EPYC).", "HSE06 band edges of a bulk crystal in our DFT code (10 atoms): 10 s on 16 vCPUs (AMD EPYC).", "r²SCAN+rVV10 relaxation of a slab in our DFT code, 3 runs (60 to 120 atoms): 67 to 647 s each on 16 vCPUs (AMD EPYC, Intel Xeon).", "r²SCAN+rVV10 single point of a slab in our DFT code, 3 runs (60 to 120 atoms): 39 to 186 s each on 16 vCPUs (Intel Xeon)."]}